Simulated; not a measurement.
{"title": "B dissolved in Ni₂Si, between its sites and at its vacancies", "series": ["B in silicides, at vacancies", "B in silicides, between the sites", "Light impurities in Ni₂Si, at Ni vacancies", "Light impurities in Ni₂Si, at Si vacancies", "Light impurities in Ni₂Si, between the sites"], "method": "Plane-wave PAW DFT in VASP 6.6.1, in a neutral periodic cell of the ideal crystal, of fixed size, with no spin–orbit coupling. The supercells have no spin, though PBEsol tested the guest's main structures for a moment. The learned potentials PET-OMat-S 1.0 and PET-MAD-S 1.6 proposed structures and shaped the optimiser's steps, and give none of the values. r²SCAN relaxed them with quicker settings: a coarse 2×2×2 k-mesh, a smearing of 0.2 eV, a cutoff of 400 eV, and softer PAW datasets, some with fewer semicore shells. Those also gave the guest's force constants, by central differences with the host held still. Its final energies are single points at 500 eV, with the recommended or harder datasets, on a 6×6×5 mesh in the coarse mesh's density (Harris's energy), extrapolated from a smearing of 0.1 eV to none. For those each structure was given any symmetry that it had within 0.1 Å, and stretched to those datasets' lattice, which was relaxed at 800 eV. r²SCAN+rVV10, PBEsol and RPBE gave single points at those structures on the coarse mesh, stretched to each one's own lattice (for r²SCAN+rVV10 only to first order, by the pressure), and take r²SCAN's correction for the mesh and its force constants. Each relaxed its own gases and elements.", "search": "Each potential relaxed the guest from starts all over the crystal and within 2.8 Å of each vacancy, and shook the lowest forms. Forms with a neighbour of another element in the vacancy, and the guest at that neighbour's site, were also sought. r²SCAN screened the unlike low ones by single points, and relaxed the likeliest. A lower form can be missed, and the guest meets no other defect or guest. Twenty random cases were searched again, harder and from another seed but with the same potentials. They gave no lower interstitial, and one trap that was 0.04 eV lower. ", "definitions": "A solution energy is that of putting one guest atom in the crystal, in the lowest form found, and is positive where that costs energy. It's static unless it has the zero-point energies, of the guest and the gas alone. At a vacancy the guest may take the empty site or lie beside it, and the removed atom joins its own pure element (face-centred cubic Ni; diamond-cubic Si), so those energies are lower in a crystal that is poor in that element, and the sites are not for one equilibrium. A binding energy is that gained when an interstitial guest meets a vacancy that is already there. A solubility is the guests per host atom in equilibrium with 1 bar of each named gas, for an ideal gas and guests that don't meet. Above about −2 it only says how far the guest's activity must fall for the solution to be dilute, and any compound that the guest forms with the host would cap it. Values at a temperature count the guest's own harmonic vibrations and its equivalent places, but not the host's vibrations, expansion, melting or changes of phase, which can be worth a decade or two. A relaxation volume is the defect's swelling of the crystal at a fixed shape: the rise in the cell's pressure times its volume, over the bulk modulus for an even scaling of the perfect crystal. A free crystal's can differ much where the crystal is anisotropic or its atoms shift under pressure, and a small one even in sign. The strain energy is roughly what the even swelling would release, and hasn't been taken off.", "known_errors": "We found no sound measurement for this sort of guest and host, so these values are unchecked. In tests, a still finer mesh moved solution and binding energies by up to 0.07 eV (6%) in eight cases, harder datasets at 600 eV by up to 0.04 eV (1%) in six, and a self-consistent density moved five solution energies by up to 0.03 eV (1%). Seventeen metals' vacancies were within 3% of a second program's. The fine mesh's own correction can be 0.6 eV (20 to 60%), so the other methods, which borrow it, aren't wholly independent. The cell's size wasn't tested. Relaxation volumes come from the coarse mesh, and were up to 12% off for five interstitials, and probably about 20% for copper's vacancy, though one doubtful test gave 50%.", "host": {"name": "Ni₂Si", "structure": "Co₂Si type", "space_group": "Pnma (62)", "r²SCAN lattice constants, Å": [4.942, 3.697, 7.008], "r²SCAN bulk modulus, under a uniform stretch with no relaxation, GPa": 226, "supercell": "96 sites, about 10 Å or more from their images", "formation energy, eV per atom": {"r²SCAN": -0.54, "r²SCAN+rVV10": -0.55, "PBEsol": -0.63, "RPBE": -0.52}, "r²SCAN mean Bader charges, e": {"Ni": -0.29, "Si": 0.57}}, "forms": {"as an interstitial": {"solution energy, eV": {"from α-rhombohedral B": {"static": {"r²SCAN": 2.15, "r²SCAN+rVV10": 2.18, "PBEsol": 2.07, "RPBE": 1.97}}, "from B₂H₆, leaving H₂": {"static": {"r²SCAN": 2.27, "r²SCAN+rVV10": 2.21, "PBEsol": 2.12, "RPBE": 2.11}, "with zero-point energies": {"r²SCAN": 1.95, "r²SCAN+rVV10": 1.89, "PBEsol": 1.8, "RPBE": 1.8}}}, "agreement": "r²SCAN, r²SCAN+rVV10, PBEsol and RPBE put the static solution energy from α-rhombohedral B from 1.97 to 2.18 eV, a spread of 10% of r²SCAN's value.", "log₁₀ of the solubility in this form": {"under B₂H₆ and H₂": {"100 °C": {"r²SCAN": -23.1, "r²SCAN+rVV10": -22.3, "PBEsol": -21.2, "RPBE": -21.1}, "400 °C": {"r²SCAN": -10.6, "r²SCAN+rVV10": -10.1, "PBEsol": -9.6, "RPBE": -9.5}, "800 °C": {"r²SCAN": -4.6, "r²SCAN+rVV10": -4.3, "PBEsol": -4.0, "RPBE": -3.9}}}, "r²SCAN's lowest form": {"form": "The guest lies 1.44 Å from the nearest site, which is one of Ni.", "guest's nearest atoms' distances, Å": {"Ni": [1.88, 1.91, 1.94, 1.98, 2.11], "Si": [2.04, 2.3, 2.43]}, "guest's Bader charge, e": -0.61, "guest's Bader volume, Å³": 7.4, "quanta of the guest's vibrations, meV": [60, 76, 95], "relaxation volume, Å³": 9.2, "strain energy of the fixed cell, eV": 0.06, "atoms around the guest (x y z from it, Å)": "Ni -0.78 0.64 -1.59; Ni 0.66 -1.74 0.43; Ni -1.44 0.38 1.24; Ni 1.84 0.27 -0.67; Si 1.06 0.25 1.73; Ni 0.33 2.05 0.36; Si -1.72 -1.53 -0.01; Si 0.48 -1.46 -1.88; Si -1.98 2.20 -0.05; Si 0.77 2.21 -1.91; Ni -3.13 0.26 -0.65; Ni -0.22 -1.56 2.88; Ni 1.25 0.30 -3.13; Ni -2.04 -1.51 -2.28; Si 3.06 -1.59 0.02"}, "other low forms": [{"static energy over that form, eV": {"r²SCAN": 0.08, "r²SCAN+rVV10": 0.08, "PBEsol": 0.14, "RPBE": 0.08}, "in r²SCAN": {"form": "The guest lies 1.3 Å from the nearest site, which is one of Si.", "guest's nearest atoms' distances, Å": {"Ni": [1.89, 1.98, 2.17, 2.17, 2.3, 2.3], "Si": [1.96, 2.22, 2.22]}, "guest's Bader charge, e": -0.84, "guest's Bader volume, Å³": 8.2, "quanta of the guest's vibrations, meV": [46, 71, 90], "relaxation volume, Å³": 8.6, "strain energy of the fixed cell, eV": 0.05, "atoms around the guest (x y z from it, Å)": "Ni 0.17 0.00 -1.88; Si 1.53 0.00 1.23; Ni -1.92 0.00 0.50; Ni -0.20 1.63 1.42; Ni -0.20 -1.63 1.42; Si -1.06 1.76 -0.83; Si -1.06 -1.76 -0.83; Ni 1.56 1.64 -0.42; Ni 1.56 -1.64 -0.42; Ni -2.29 0.00 -2.10; Si -1.48 0.00 2.76; Ni 0.81 0.00 3.26; Ni 2.72 0.00 -2.12"}}]}, "at the Ni vacancy": {"site": "Ni has 2 kinds of site, and its lowest vacancy found is on the Wyckoff site 4c alone, and on another site 4c with the guest, so the binding energy includes that move.", "lone vacancy's formation energy, eV": {"r²SCAN": 1.18, "r²SCAN+rVV10": 1.23, "PBEsol": 1.28, "RPBE": 1.16}, "solution energy, with the making of the vacancy, eV": {"from α-rhombohedral B": {"static": {"r²SCAN": 2.59, "r²SCAN+rVV10": 2.58, "PBEsol": 2.52, "RPBE": 2.58}}, "from B₂H₆, leaving H₂": {"static": {"r²SCAN": 2.72, "r²SCAN+rVV10": 2.62, "PBEsol": 2.58, "RPBE": 2.72}, "with zero-point energies": {"r²SCAN": 2.35, "r²SCAN+rVV10": 2.25, "PBEsol": 2.22, "RPBE": 2.37}}}, "binding energy, eV": {"static": {"r²SCAN": 0.74, "r²SCAN+rVV10": 0.83, "PBEsol": 0.82, "RPBE": 0.56}, "with zero-point energies": {"r²SCAN": 0.78, "r²SCAN+rVV10": 0.87, "PBEsol": 0.86, "RPBE": 0.6}}, "agreement": "r²SCAN, r²SCAN+rVV10, PBEsol and RPBE put the static binding energy from 0.56 to 0.83 eV, a spread of 36% of r²SCAN's value.", "log₁₀ of the vacancies per host atom that would trap half of the guests": {"100 °C": {"r²SCAN": -10.9, "r²SCAN+rVV10": -12.0, "PBEsol": -12.0, "RPBE": -8.4}, "400 °C": {"r²SCAN": -6.3, "r²SCAN+rVV10": -6.9, "PBEsol": -6.9, "RPBE": -4.9}, "800 °C": {"r²SCAN": -4.1, "r²SCAN+rVV10": -4.5, "PBEsol": -4.6, "RPBE": -3.3}}, "in r²SCAN": {"form": "The guest is on a site of Si, 0.36 Å from its centre. An atom of Si (3.0 Å from the guest) stands on a site of Ni.", "guest's nearest atoms' distances, Å": {"Ni": [2.0, 2.06, 2.14, 2.14, 2.26, 2.26, 2.27, 2.27]}, "guest's Bader charge, e": -0.15, "guest's Bader volume, Å³": 7.8, "quanta of the guest's vibrations, meV": [39, 46, 66], "relaxation volume, Å³": -2.5, "strain energy of the fixed cell, eV": 0.0, "atoms around the guest (x y z from it, Å)": "Ni -0.39 0.00 -1.96; Ni 1.96 0.00 0.65; Ni 0.11 1.52 1.51; Ni 0.11 -1.52 1.51; Ni 0.99 -1.82 -0.90; Ni 0.99 1.82 -0.90; Ni -1.47 -1.69 -0.37; Ni -1.47 1.69 -0.37; Si 2.27 0.00 -1.60; Si -1.08 0.00 2.84; Ni -3.02 0.00 0.64; Si -2.71 0.00 -1.63; Ni 1.36 0.00 3.17; Si -2.33 -1.86 1.82; Si -2.33 1.86 1.82"}}, "at the Si vacancy": {"lone vacancy's formation energy, eV": {"r²SCAN": 2.07, "r²SCAN+rVV10": 2.19, "PBEsol": 2.38, "RPBE": 1.83}, "solution energy, with the making of the vacancy, eV": {"from α-rhombohedral B": {"static": {"r²SCAN": 1.27, "r²SCAN+rVV10": 1.29, "PBEsol": 1.4, "RPBE": 1.24}}, "from B₂H₆, leaving H₂": {"static": {"r²SCAN": 1.39, "r²SCAN+rVV10": 1.32, "PBEsol": 1.45, "RPBE": 1.37}, "with zero-point energies": {"r²SCAN": 1.02, "r²SCAN+rVV10": 0.95, "PBEsol": 1.09, "RPBE": 1.01}}}, "binding energy, eV": {"static": {"r²SCAN": 2.95, "r²SCAN+rVV10": 3.08, "PBEsol": 3.04, "RPBE": 2.57}, "with zero-point energies": {"r²SCAN": 3.0, "r²SCAN+rVV10": 3.13, "PBEsol": 3.09, "RPBE": 2.62}}, "agreement": "r²SCAN, r²SCAN+rVV10, PBEsol and RPBE put the static binding energy from 2.57 to 3.08 eV, a spread of 17% of r²SCAN's value.", "log₁₀ of the vacancies per host atom that would trap half of the guests": {"100 °C": {"r²SCAN": -40.9, "r²SCAN+rVV10": -42.7, "PBEsol": -42.2, "RPBE": -35.8}, "400 °C": {"r²SCAN": -23.0, "r²SCAN+rVV10": -23.9, "PBEsol": -23.7, "RPBE": -20.1}, "800 °C": {"r²SCAN": -14.7, "r²SCAN+rVV10": -15.3, "PBEsol": -15.2, "RPBE": -12.9}}, "in r²SCAN": {"form": "The guest is on a site of Si, 0.12 Å from its centre.", "guest's nearest atoms' distances, Å": {"Ni": [2.06, 2.16, 2.16, 2.16, 2.19, 2.19, 2.39, 2.49, 2.49]}, "guest's Bader charge, e": -0.16, "guest's Bader volume, Å³": 8.1, "quanta of the guest's vibrations, meV": [33, 45, 55], "relaxation volume, Å³": -5.3, "strain energy of the fixed cell, eV": 0.02, "atoms around the guest (x y z from it, Å)": "Ni 2.03 0.00 0.36; Ni -0.25 0.00 -2.15; Ni 0.44 1.75 1.20; Ni 0.44 -1.75 1.20; Ni -1.33 -1.65 -0.55; Ni -1.33 1.65 -0.55; Ni -0.96 0.00 2.19; Ni 1.11 -1.86 -1.22; Ni 1.11 1.86 -1.22; Ni -2.92 0.00 0.41; Si 2.36 0.00 -1.89; Si -2.57 0.00 -1.86; Ni 1.53 0.00 2.89; Si -2.24 -1.82 1.63; Si -2.24 1.82 1.63"}}}, "run_times": ["a perfect crystal, relaxed in r²SCAN in VASP, 5 runs (1 to 12 atoms): 64 to 1,853 s each on 32 vCPUs (AMD EPYC, Intel Xeon).", "a perfect crystal, relaxed in PBEsol in VASP, 4 runs (1 to 12 atoms): 35 to 659 s each on 32 vCPUs (AMD EPYC, Intel Xeon).", "a perfect crystal, relaxed in RPBE in VASP, 4 runs (1 to 12 atoms): 33 to 1,436 s each on 32 vCPUs (AMD EPYC, Intel Xeon).", "a perfect crystal, relaxed in r²SCAN+rVV10 in VASP, 4 runs (1 to 12 atoms): 77 to 718 s each on 32 vCPUs (AMD EPYC, Intel Xeon).", "a reference gas, relaxed in r²SCAN in VASP, with its vibrations, 2 runs (2 to 8 atoms): 197 to 926 s each on 16 vCPUs (AMD EPYC).", "a reference gas, relaxed in PBEsol in VASP, with its vibrations, 2 runs (2 to 8 atoms): 195 to 347 s each on 16 vCPUs (AMD EPYC).", "a reference gas, relaxed in RPBE in VASP, with its vibrations, 2 runs (2 to 8 atoms): 90 to 338 s each on 16 vCPUs (AMD EPYC).", "a reference gas, relaxed in r²SCAN+rVV10 in VASP, with its vibrations, 2 runs (2 to 8 atoms): 550 to 2,376 s each on 16 vCPUs (AMD EPYC).", "single points in r²SCAN and r²SCAN+rVV10 in VASP, with Bader charges by critic2, and r²SCAN's levels on the fine mesh, 13 runs (95 to 97 atoms): 2,441 to 8,612 s each on 32 vCPUs (AMD EPYC, Intel Xeon).", "a PBEsol single point in VASP, on the coarse mesh, 13 runs (95 to 97 atoms): 372 to 760 s each on 16 vCPUs (AMD EPYC, Intel Xeon).", "a RPBE single point in VASP, on the coarse mesh, 13 runs (95 to 97 atoms): 387 to 818 s each on 16 vCPUs (AMD EPYC, Intel Xeon).", "a search for forms and paths with the learned potential PET-OMat-S 1.0, which only proposes structures (97 atoms): 543 s on 8 vCPUs (Intel Xeon).", "a search for forms and paths with the learned potential PET-MAD-S 1.6, which only proposes structures (97 atoms): 803 s on 8 vCPUs (Intel Xeon).", "the choice of the next runs, with any further paths from the learned potential PET-OMat-S 1.0, 12 runs: 2 to 21 s each on 4 vCPUs (AMD EPYC, Intel Xeon).", "a r²SCAN single point in VASP, to screen a proposed structure, 52 runs (95 to 97 atoms): 389 to 1,928 s each on 16 vCPUs (AMD EPYC, Intel Xeon).", "a r²SCAN relaxation in VASP, with the guest's force constants, 9 runs (96 to 97 atoms): 1,130 to 7,445 s each on 32 vCPUs (AMD EPYC, Intel Xeon).", "a r²SCAN search for a saddle in VASP, with the guest's force constants and a descent to its ends, 10 runs (97 atoms): 1,354 to 6,860 s each on 32 vCPUs (AMD EPYC, Intel Xeon).", "a r²SCAN search for a saddle in VASP, from an elastic band, with the guest's force constants and a descent to its ends (97 atoms): 6,637 s on 32 vCPUs (Intel Xeon).", "PBEsol single points in VASP, with and without spin, 4 runs (96 to 97 atoms): 985 to 1,654 s each on 16 vCPUs (AMD EPYC, Intel Xeon).", "a search for single sites' forms with the learned potential PET-MAD-S 1.6, which only proposes structures, 2 runs (95 atoms): 333 to 685 s each on 4 vCPUs (AMD EPYC).", "a search for single sites' forms with the learned potential PET-OMat-S 1.0, which only proposes structures, 2 runs (95 atoms): 196 to 494 s each on 4 vCPUs (AMD EPYC).", "a r²SCAN relaxation in VASP, 4 runs (95 atoms): 581 to 1,068 s each on 32 vCPUs (AMD EPYC, Intel Xeon).", "a search for the guest's forms at a vacancy with the learned potential PET-OMat-S 1.0, which only proposes structures, 4 runs (96 atoms): 94 to 194 s each on 8 vCPUs (Intel Xeon).", "a search for the guest's forms at a vacancy with the learned potential PET-MAD-S 1.6, which only proposes structures, 2 runs (96 atoms): 181 to 257 s each on 8 vCPUs (Intel Xeon)."]}